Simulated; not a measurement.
{"material": "R3m InSe(0001) on P4₂/mnm PbO₂(100)", "family": "junctions of semiconductors and insulators", "design": {"substrate": "PbO2", "film": "InSe R3m", "fit": 1}, "method": "Our DFT code. r²SCAN+rVV10 with PAW at 480 eV and a dipole correction, on two stoichiometric slabs that meet at one interface, in vacuum. A metal's slab is about 12 Å thick, and another's about 18 to 22 Å, or less in the densest crystals. The learned potential PET-MAD, with D3, thins the strained film, relaxes each slab's far face, and searches the placings of a few stored endings. It moves a magnetic metal, and some other magnets, only as a whole, and those thin as a usual metal does. For up to three pairs of endings, DFT then relaxes up to 6 Å on each side of the interface, with the rest of the film rigid, and the same atoms of each slab alone. The values are those of the pair with the highest work of separation less the cost of its two cuts, which is the potential's less what the bare slabs gain in DFT. Band edges are the unstrained bulk crystals' in HSE06, plus spin–orbit shifts from r²SCAN in VASP where an element is as heavy as Cu (in a magnet, only with Se, Br, Te or I). They are lined up by the atoms' potentials in each slab's middle, and followed to the interface along any field there. Where a metal's carriers enter r²SCAN's own bands, they are read just behind the relaxed atoms. The crystals were relaxed once beforehand in VASP's r²SCAN+rVV10, and PET-MAD ranked their faces.", "check_against_measurements": {"summary": "The valence offsets were compared with published measurements on 103 pairs, whatever face was measured, and the conduction offsets on 40, many of them derived from measured gaps. They were 0.91 and 0.93 eV off (root mean square). Half of the valence offsets were within 0.38 eV, but 19 missed by over 1 eV, and the worst by 3.9 eV. Sorted afterwards, those with a face that is said to be made neutral by a partly filled plane, or with a warning of a field, did no better than predicting no change, and those with a gap of over 6 eV were about 1.2 eV off. The work and the dipole are unchecked. About a fifth of the library was added after this comparison: most of its magnets, ordered alloys and semimetals, every crystal of over 24 atoms, and those with Pr, Nd or a noble gas.", "properties": {"valence offset": {"bar": "missed, with a mean error in a change of 0.92 eV, against a bar of 0.35 and 1.76 for predicting no change", "least_change_taken_as_resolved": "0.95 eV"}, "conduction offset": {"bar": "missed, with a mean error in a change of 0.70 eV, against a bar of 0.35 and 1.42 for predicting no change", "least_change_taken_as_resolved": "0.95 eV"}}}, "known_limit": "Our DFT code often warns that a k-mesh, which is shifted off Γ, lacks the crystal's symmetry. For 107 bulk crystals with that warning, the HSE06 gaps were within 0.1 eV of VASP's. Its effect on the slabs is untested.", "no_result": "PbO₂ has no gap in HSE06 with spin–orbit coupling.", "run_times": ["r²SCAN+rVV10 potentials and edges of a bulk crystal in our DFT code, 2 runs (4 to 6 atoms): 8 to 19 s each on 16 vCPUs (Intel Xeon).", "HSE06 band edges of a bulk crystal in our DFT code, 2 runs (4 to 6 atoms): 9 to 13 s each on 16 vCPUs (AMD EPYC).", "structure search with the learned potential PET-MAD and D3 (168 atoms): 356 s on 16 vCPUs (AMD EPYC)."]}